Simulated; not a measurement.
{"material": "P-4m2 InGaAs₂(100) [zincblende (110)] on Fd-3m Ge(110)", "family": "junctions of semiconductors and insulators", "design": {"substrate": "Ge", "film": "InGaAs2", "fit": 1}, "method": "One abrupt interface between two stoichiometric slabs in vacuum, at 0 K, with the film strained to the substrate. Indices are on the axes of each space group's standard setting. Each crystal was relaxed beforehand in r²SCAN+rVV10 in VASP. The learned potential PET-MAD ranked its faces and endings, and with D3 chose the arrangement, and but for magnetic metals and some other magnets set the film's thinning and inner displacements and each slab's far face, which DFT holds as they are. r²SCAN+rVV10 in our DFT code (PAW, 480 eV, dipole correction) relaxed up to 6 Å on each side of the interface, and the same atoms of each slab alone, for up to three pairs of endings. The values are those of the pair with the highest work of separation less the cost of its two cuts, which is the potential's less what the bare slabs gain in DFT. Band edges are those of the unstrained bulk crystals in HSE06, plus any spin–orbit shift from r²SCAN in VASP, lined up by the atoms' potentials in each slab's middle, and followed to the interface along any field there.", "check_against_measurements": {"summary": "The valence offsets were compared with published measurements on 103 pairs, whatever face was measured, and the conduction offsets on 40, many of them derived from measured gaps. They were 0.91 and 0.93 eV off (root mean square). Half of the valence offsets were within 0.38 eV, but 19 missed by over 1 eV, and the worst by 3.9 eV. Sorted afterwards, those with a face that is said to be made neutral by a partly filled plane, or with a warning of a field, did no better than predicting no change, and those with a gap of over 6 eV were about 1.2 eV off. The work and the dipole are unchecked. About a fifth of the library was added after this comparison: most of its magnets, ordered alloys and semimetals, every crystal of over 24 atoms, and those with Pr, Nd or a noble gas.", "properties": {"valence offset": {"bar": "missed, with a mean error in a change of 0.92 eV, against a bar of 0.35 and 1.76 for predicting no change", "least_change_taken_as_resolved": "0.95 eV"}, "conduction offset": {"bar": "missed, with a mean error in a change of 0.70 eV, against a bar of 0.35 and 1.42 for predicting no change", "least_change_taken_as_resolved": "0.95 eV"}}}, "known_limit": "Our DFT code often warns that a k-mesh, which is shifted off Γ, lacks the crystal's symmetry. For 107 bulk crystals with that warning, the HSE06 gaps were within 0.1 eV of VASP's. Its effect on the slabs is untested.", "warnings": ["Under this face, InGaAs₂'s ordered cell has planes with unlike shares of In and Ga, where a random alloy's are alike. So its bare levels and the values belong to this ordering and ending, and needn't be the alloy's.", "InGaAs₂ is a small ordered cell, which stands for a crystal whose mixed atoms are usually disordered. Its gap and band edges may differ from a random one's by a few tenths of an eV.", "Nothing tests how far the two crystals would react in time, or whether this interface could be grown. Other faces, endings or oxygen contents can give very different values."], "caution": "Some of these results are doubtful; see the notes after them.", "substrate": {"formula": "Ge", "space_group": "Fd-3m", "lattice_lengths_A": [5.658, 5.658, 5.658], "face": "(110)", "cells_in_the_ending": 1, "outer_planes_before_relaxing": "Ge₂, Ge₂ at 2.0 Å", "hse06_gap_eV": 0.67, "r2scan_rvv10_gap_without_spin_orbit_coupling_eV": 0.44, "spin_orbit_coupling_included": true, "bare_ionisation_energy_eV": 4.73, "bare_electron_affinity_eV": 4.06}, "film": {"formula": "InGaAs2", "space_group": "P-4m2", "lattice_lengths_A": [4.129, 4.129, 5.929], "face": "(100)", "cells_in_the_ending": 1, "outer_planes_before_relaxing": "GaAs, InAs at 2.1 Å", "on_the_relaxed_bare_face": "each element's outermost atom lies at a depth of 0.0 Å for As, 0.8 Å for Ga and 2.3 Å for In", "note": "The lattice lengths are the unstrained crystal's, and the bare levels the strained film's.", "hse06_gap_eV": 0.56, "r2scan_rvv10_gap_without_spin_orbit_coupling_eV": 0.33, "spin_orbit_coupling_included": true, "bare_ionisation_energy_eV": 5.11, "bare_electron_affinity_eV": 4.55}, "fit": "1 cell of InGaAs₂(100) on 1 of Ge(110), with [010] along [1-10], in 22.6 Å² and 48 atoms; the film is strained by −3.1% and −4.6% in the plane and +3.0% along its normal", "values": {"valence_offset_eV": -0.44, "conduction_offset_eV": -0.56, "work_of_separation_J_per_m2": 2.03, "shortest_distance_across_A": 2.44, "interface_dipole_eV": -0.07, "alignment": "staggered (type II), with the lower conduction edge in InGaAs₂ and the higher valence edge in Ge"}, "standard_errors": {"valence_offset_eV": 0.2, "conduction_offset_eV": 0.2, "interface_dipole_eV": 0.2}, "definitions": {"valence_offset_eV": "The film's valence edge less the substrate's.", "conduction_offset_eV": "The film's conduction edge less the substrate's.", "work_of_separation_J_per_m2": "The energy to part the interface into two relaxed slabs, with the film still strained.", "shortest_distance_across_A": "The shortest distance between an atom of the substrate and one of the film.", "interface_dipole_eV": "How far joining raises the film's levels against the substrate's, from where a common vacuum level puts them.", "standard_errors": "Rough allowances for tied endings, a field in a slab, charge in r²SCAN's bands or a semimetal's gap on the k-mesh. They aren't statistical, and leave out the method's own error."}, "search": ["the learned potential PET-MAD, with D3's dispersion, relaxed 32 placings of 2 pairs of endings, and has a work of separation of 2.06 J/m² for this one", "Ge ends, before relaxing and in one cell of its face, in Ge₂, Ge₂ at 2.0 Å", "InGaAs₂ ends, before relaxing and in one cell of its face, in GaAs, InAs at 2.1 Å", "InGaAs₂'s indices are on its ordered cell's axes, and its (100) is the (110) face of its parent zincblende", "the far face of Ge, away from the interface, is capped with hydrogen, which the count of atoms includes"], "other_endings": ["in the same DFT with InGaAs₂ ending in InAs, GaAs at 2.1 Å, which ranks 0.10 J/m² behind: valence offset −0.42 eV, conduction offset −0.54 eV, dipole −0.33 eV and work of separation 1.93 J/m², with a bare ionisation energy of 4.82 eV for InGaAs₂ and As–Ge nearest across (its joined cell's furthest atom, of In, moved 0.13 Å; less sure, for charge in r²SCAN's own bands)"], "bonding": "shortest distance across 2.44 Å (As–Ge, the film's atom first); contacts within 1.17 times their covalent radii and 0.7 Å of both atoms' shortest: As–Ge 4.4 per nm² at 2.44 Å, Ga–Ge 4.4 per nm² at 2.44 Å", "structure": {"cell_A": [[4.001, 0.0, 0.0], [0.0, 5.658, 0.0], [0.0, 0.0, 60.48]], "symbols": "Ge Ge Ge Ge Ge Ge Ge Ge Ge Ge Ge Ge Ge Ge Ge Ge Ge Ge Ge Ge Ge Ge H H In As Ga As In As Ga As In As Ga As In As Ga As In As Ga As In As Ga As", "substrate_atoms": 24, "positions_from_the_learned_potential_A": [[2.0, 4.23, 8.07], [0.0, 2.85, 8.07], [0.0, 1.42, 10.04], [2.0, 0.0, 10.04], [2.0, 4.25, 12.04], [0.0, 2.83, 12.04], [0.0, 1.41, 14.04], [2.0, 5.66, 14.04], [2.0, 4.24, 16.04], [0.0, 2.83, 16.04], [0.0, 1.41, 18.05], [2.0, 0.0, 18.05], [2.0, 4.24, 20.05], [0.0, 2.83, 20.05], [0.0, 1.41, 22.05], [2.0, 5.66, 22.05], [2.0, 4.25, 24.05], [4.0, 2.83, 24.05], [3.99, 1.41, 26.04], [1.99, 5.65, 26.07], [1.99, 4.29, 28.11], [3.99, 2.89, 27.99], [2.0, 5.14, 6.82], [0.01, 1.94, 6.83], [3.97, 3.47, 53.02], [1.97, 4.92, 53.66], [1.98, 0.21, 51.37], [3.98, 1.58, 51.29], [3.97, 3.06, 49.16], [1.97, 4.67, 49.19], [1.97, 0.23, 47.05], [3.97, 1.58, 47.05], [3.97, 3.05, 44.93], [1.97, 4.64, 44.93], [1.97, 0.23, 42.8], [3.97, 1.58, 42.8], [3.97, 3.05, 40.67], [1.97, 4.64, 40.67], [1.97, 0.23, 38.55], [3.97, 1.58, 38.54], [3.97, 3.05, 36.42], [1.97, 4.64, 36.42], [1.98, 0.24, 34.32], [3.98, 1.59, 34.28], [3.98, 3.05, 32.14], [1.98, 4.65, 32.2], [1.98, 0.13, 30.06], [3.99, 1.53, 30.0]], "relaxed_positions_A": [[2.0, 4.23, 8.07], [0.0, 2.85, 8.07], [0.0, 1.42, 10.04], [2.0, 0.0, 10.04], [2.0, 4.25, 12.04], [0.0, 2.83, 12.04], [0.0, 1.41, 14.04], [2.0, 5.66, 14.04], [2.0, 4.24, 16.04], [0.0, 2.83, 16.04], [0.0, 1.41, 18.05], [2.0, 0.0, 18.05], [2.0, 4.24, 20.05], [0.0, 2.83, 20.05], [0.0, 1.41, 22.05], [2.0, 5.66, 22.05], [2.0, 4.25, 24.05], [4.0, 2.83, 24.04], [3.99, 1.41, 26.03], [1.99, 5.66, 26.06], [1.99, 4.29, 28.1], [3.99, 2.89, 27.98], [2.0, 5.14, 6.82], [0.01, 1.94, 6.83], [3.97, 3.47, 53.03], [1.98, 4.92, 53.67], [1.98, 0.21, 51.38], [3.98, 1.58, 51.31], [3.98, 3.06, 49.17], [1.98, 4.67, 49.2], [1.98, 0.23, 47.07], [3.98, 1.58, 47.07], [3.98, 3.05, 44.94], [1.98, 4.64, 44.94], [1.98, 0.23, 42.81], [3.98, 1.58, 42.81], [3.98, 3.05, 40.68], [1.98, 4.64, 40.69], [1.98, 0.23, 38.56], [3.98, 1.58, 38.56], [3.98, 3.05, 36.43], [1.98, 4.64, 36.43], [1.98, 0.23, 34.32], [3.98, 1.59, 34.29], [3.98, 3.03, 32.13], [1.98, 4.64, 32.21], [1.99, 0.12, 30.04], [3.99, 1.53, 30.0]], "largest_force_eV_per_A": 0.011}, "notes_on_the_results": {"warnings": ["In r²SCAN's narrower gaps the two crystals' bands overlap, so charge that passes between them may make the offsets too small."]}, "run_times": ["structure search with the learned potential PET-MAD and D3 (48 atoms): 126 s on 16 vCPUs (AMD EPYC).", "r²SCAN+rVV10 potentials and edges of a bulk crystal in our DFT code, 2 runs (2 to 4 atoms): 3 to 6 s each on 16 vCPUs (AMD EPYC).", "HSE06 band edges of a bulk crystal in our DFT code, 2 runs (2 to 4 atoms): 4 to 7 s each on 16 vCPUs (AMD EPYC).", "r²SCAN+rVV10 relaxation of a slab in our DFT code, 5 runs (24 to 48 atoms): 25 to 59 s each on 16 vCPUs (AMD EPYC).", "r²SCAN+rVV10 single point of a slab in our DFT code, 5 runs (24 to 48 atoms): 12 to 83 s each on 16 vCPUs (AMD EPYC)."]}